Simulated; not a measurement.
{"material": "I4/mmm Ba₄Sb₂O(001) on I4/mmm Bi₂O₂Se(112)", "family": "junctions of semiconductors and insulators", "design": {"substrate": "Bi2O2Se", "film": "Ba4Sb2O", "fit": 1}, "method": "One abrupt interface between two stoichiometric slabs in vacuum, at 0 K, with the film strained to the substrate. Indices are on the axes of each space group's standard setting. Each crystal was relaxed beforehand in r²SCAN+rVV10 in VASP. The learned potential PET-MAD ranked its faces and endings, and with D3 chose the arrangement, and but for magnetic metals and some other magnets set the film's thinning and inner displacements and each slab's far face, which DFT holds as they are. r²SCAN+rVV10 in our DFT code (PAW, 480 eV, dipole correction) relaxed up to 6 Å on each side of the interface, and the same atoms of each slab alone, for up to three pairs of endings. The values are those of the pair with the highest work of separation less the cost of its two cuts, which is the potential's less what the bare slabs gain in DFT. Band edges are those of the unstrained bulk crystals in HSE06, plus any spin–orbit shift, lined up by the atoms' potentials in each slab's middle, and followed to the interface along any field there. The spin–orbit shifts of Bi₂O₂Se are HSE06's own, on that build. They're how far the whole zone's edges move, against the mean potential, when the coupling is turned on. The spin–orbit shifts of Ba₄Sb₂O are from r²SCAN in VASP.", "check_against_measurements": {"summary": "The valence offsets were compared with published measurements on 103 pairs, whatever face was measured, and the conduction offsets on 40, many of them derived from measured gaps. They were 0.91 and 0.93 eV off (root mean square). Half of the valence offsets were within 0.38 eV, but 19 missed by over 1 eV, and the worst by 3.9 eV. Sorted afterwards, those with a face that is said to be made neutral by a partly filled plane, or with a warning of a field, did no better than predicting no change, and those with a gap of over 6 eV were about 1.2 eV off. The work and the dipole are unchecked. About a fifth of the library was added after this comparison: most of its magnets, ordered alloys and semimetals, every crystal of over 24 atoms, and those with Pr, Nd or a noble gas.", "properties": {"valence offset": {"bar": "missed, with a mean error in a change of 0.92 eV, against a bar of 0.35 and 1.76 for predicting no change", "least_change_taken_as_resolved": "0.95 eV"}, "conduction offset": {"bar": "missed, with a mean error in a change of 0.70 eV, against a bar of 0.35 and 1.42 for predicting no change", "least_change_taken_as_resolved": "0.95 eV"}}}, "known_limit": "Our DFT code often warns that a k-mesh, which is shifted off Γ, lacks the crystal's symmetry. For 107 bulk crystals with that warning, the HSE06 gaps were within 0.1 eV of VASP's. Its effect on the slabs is untested.", "warnings": ["Nothing tests how far the two crystals would react in time, or whether this interface could be grown. Other faces, endings or oxygen contents can give very different values."], "caution": "Some of these results are doubtful; see the notes after them.", "substrate": {"formula": "Bi2O2Se", "space_group": "I4/mmm", "lattice_lengths_A": [3.884, 3.884, 12.224], "face": "(112)", "cells_in_the_ending": 1, "outer_planes_before_relaxing": "Bi, O₂Se at 0.7 Å, Bi at 1.5 Å, Bi at 2.5 Å", "on_the_relaxed_bare_face": "each element's outermost atom lies at a depth of 0.0 Å for Bi, 0.4 Å for O and 0.4 Å for Se", "hse06_gap_eV": 0.86, "r2scan_rvv10_gap_without_spin_orbit_coupling_eV": 0.85, "spin_orbit_coupling_included": true, "bare_ionisation_energy_eV": 5.27, "bare_electron_affinity_eV": 4.41}, "film": {"formula": "Ba4Sb2O", "space_group": "I4/mmm", "lattice_lengths_A": [5.251, 5.251, 18.231], "face": "(001)", "cells_in_the_ending": 1, "outer_planes_before_relaxing": "Ba, Sb at 0.6 Å", "on_the_relaxed_bare_face": "each element's outermost atom lies at a depth of 0.0 Å for Ba, 0.5 Å for Sb and 2.6 Å for O", "note": "The lattice lengths are the unstrained crystal's, and the bare levels the strained film's.", "hse06_gap_eV": 0.96, "r2scan_rvv10_gap_without_spin_orbit_coupling_eV": 0.91, "spin_orbit_coupling_included": true, "bare_ionisation_energy_eV": 3.52, "bare_electron_affinity_eV": 2.56}, "fit": "4 cells of Ba₄Sb₂O(001) on 3 of Bi₂O₂Se(112), with [010] along [1-10], in 110.4 Å² and 219 atoms; the film is strained by +4.6% and −4.3% in the plane and +0.1% along its normal", "values": {"valence_offset_eV": null, "conduction_offset_eV": null, "work_of_separation_J_per_m2": 1.23, "shortest_distance_across_A": 2.63, "interface_dipole_eV": null, "alignment": null}, "standard_errors": {"valence_offset_eV": null, "conduction_offset_eV": null, "interface_dipole_eV": null}, "definitions": {"valence_offset_eV": "The film's valence edge less the substrate's.", "conduction_offset_eV": "The film's conduction edge less the substrate's.", "work_of_separation_J_per_m2": "The energy to part the interface into two relaxed slabs, with the film still strained.", "shortest_distance_across_A": "The shortest distance between an atom of the substrate and one of the film.", "interface_dipole_eV": "How far joining raises the film's levels against the substrate's, from where a common vacuum level puts them.", "standard_errors": "Rough allowances for tied endings, a field in a slab, charge in r²SCAN's bands or a semimetal's gap on the k-mesh. They aren't statistical, and leave out the method's own error."}, "search": ["the learned potential PET-MAD, with D3's dispersion, relaxed 32 placings, and has a work of separation of 1.21 J/m² for this one", "Bi₂O₂Se ends, before relaxing and in one cell of its face, in Bi, O₂Se at 0.7 Å, Bi at 1.5 Å, Bi at 2.5 Å", "Ba₄Sb₂O ends, before relaxing and in one cell of its face, in Ba, Sb at 0.6 Å"], "other_endings": [], "bonding": "shortest distance across 2.63 Å (Ba–O, the film's atom first); contacts within 1.17 times their covalent radii and 0.7 Å of both atoms' shortest: Ba–O 5.4 per nm² at 2.63–2.66 Å, Sb–Bi 2.7 per nm² at 2.89–3.19 Å, Ba–Se 2.7 per nm² at 3.04–3.32 Å", "structure": {"cell_A": [[5.494, 0.0, 0.0], [0.0, 20.102, 0.0], [0.0, 0.0, 61.44]], "symbols": "Bi O O Se Bi Bi O O Se Bi Bi O O Se Bi Bi O O Se Bi Bi O O Se Bi Bi O O Se Bi Bi O O Se Bi Bi O O Se Bi Bi O O Se Bi Bi O O Se Bi Bi O O Se Bi Bi O O Se Bi Bi O O Se Bi Bi O O Se Bi Bi O O Se Bi Bi O O Se Bi Bi O O Se Bi Bi O O Se Bi Bi O O Se Bi Bi O O Se Bi Bi O O Se Bi Bi O O Se Bi Bi O O Se Bi Bi O O Se Bi Bi O O Se Bi Bi O O Se Bi Bi O O Se Bi Ba Sb Ba Ba O Sb Ba Ba Sb Ba Ba O Sb Ba Ba Sb Ba Ba O Sb Ba Ba Sb Ba Ba O Sb Ba Ba Sb Ba Ba O Sb Ba Ba Sb Ba Ba O Sb Ba Ba Sb Ba Ba O Sb Ba Ba Sb Ba Ba O Sb Ba Ba Sb Ba Ba O Sb Ba Ba Sb Ba Ba O Sb Ba Ba Sb Ba Ba O Sb Ba Ba Sb Ba Ba O Sb Ba", "substrate_atoms": 135, "positions_from_the_learned_potential_A": [[2.74, 0.8, 6.93], [4.05, 5.79, 7.27], [1.43, 5.79, 7.27], [5.49, 2.23, 7.29], [2.74, 4.15, 7.91], [5.49, 6.31, 8.86], [1.4, 4.52, 9.68], [4.09, 4.52, 9.67], [2.75, 1.18, 9.66], [0.0, 2.85, 10.36], [2.75, 5.12, 11.46], [4.12, 3.41, 12.19], [1.37, 3.41, 12.19], [5.49, 0.05, 12.19], [2.75, 1.69, 12.93], [5.49, 3.99, 13.96], [1.37, 2.28, 14.7], [4.12, 2.28, 14.7], [2.75, 5.63, 14.7], [5.49, 0.57, 15.43], [2.75, 2.87, 16.47], [4.12, 1.15, 17.2], [1.37, 1.15, 17.2], [5.49, 4.5, 17.2], [2.75, 6.14, 17.94], [5.49, 1.74, 18.97], [1.37, 0.03, 19.71], [4.12, 0.03, 19.71], [2.75, 3.38, 19.71], [5.49, 5.01, 20.44], [2.75, 0.61, 21.48], [4.12, 5.6, 22.21], [1.37, 5.6, 22.21], [5.49, 2.25, 22.21], [2.75, 3.87, 22.85], [0.0, 6.18, 23.97], [1.38, 4.44, 24.7], [4.12, 4.44, 24.69], [2.75, 1.11, 24.61], [0.0, 2.72, 25.48], [2.75, 4.88, 26.38], [4.1, 3.3, 27.22], [1.4, 3.3, 27.22], [0.0, 0.18, 27.16], [2.75, 1.58, 27.79], [2.74, 7.5, 6.93], [4.05, 12.49, 7.27], [1.43, 12.5, 7.27], [5.49, 8.93, 7.29], [2.74, 10.85, 7.91], [5.49, 13.01, 8.86], [1.4, 11.22, 9.68], [4.09, 11.22, 9.67], [2.75, 7.88, 9.66], [0.0, 9.56, 10.36], [2.75, 11.82, 11.46], [4.12, 10.11, 12.19], [1.37, 10.11, 12.19], [5.49, 6.76, 12.19], [2.75, 8.39, 12.93], [5.49, 10.69, 13.96], [1.37, 8.98, 14.7], [4.12, 8.98, 14.7], [2.75, 12.33, 14.7], [5.49, 7.27, 15.43], [2.75, 9.57, 16.47], [4.12, 7.85, 17.2], [1.37, 7.85, 17.2], [5.49, 11.2, 17.2], [2.75, 12.84, 17.94], [5.49, 8.44, 18.97], [1.37, 6.73, 19.71], [4.12, 6.73, 19.71], [2.75, 10.08, 19.71], [5.49, 11.72, 20.44], [2.75, 7.32, 21.48], [4.12, 12.3, 22.21], [1.37, 12.3, 22.21], [5.49, 8.95, 22.21], [2.75, 10.6, 22.93], [0.0, 12.87, 24.02], [1.38, 11.17, 24.79], [4.11, 11.17, 24.79], [2.75, 7.79, 24.6], [0.0, 9.45, 25.45], [2.75, 11.52, 26.63], [4.09, 9.83, 27.22], [1.41, 9.83, 27.22], [0.0, 6.71, 27.18], [2.75, 7.98, 27.55], [2.74, 14.21, 6.93], [4.05, 19.2, 7.27], [1.43, 19.2, 7.27], [5.49, 15.63, 7.29], [2.74, 17.55, 7.91], [5.49, 19.71, 8.86], [1.4, 17.92, 9.68], [4.09, 17.92, 9.67], [2.75, 14.59, 9.66], [0.0, 16.26, 10.36], [2.75, 18.52, 11.46], [4.12, 16.81, 12.19], [1.37, 16.81, 12.19], [5.49, 13.46, 12.19], [2.75, 15.09, 12.93], [5.49, 17.39, 13.96], [1.37, 15.68, 14.7], [4.12, 15.68, 14.7], [2.75, 19.03, 14.7], [5.49, 13.97, 15.43], [2.75, 16.27, 16.47], [4.12, 14.55, 17.2], [1.37, 14.55, 17.2], [5.49, 17.91, 17.2], [2.75, 19.54, 17.94], [5.49, 15.14, 18.97], [1.37, 13.43, 19.71], [4.12, 13.43, 19.71], [2.75, 16.78, 19.71], [5.49, 18.42, 20.44], [2.75, 14.02, 21.48], [4.12, 19.0, 22.21], [1.37, 19.0, 22.21], [5.49, 15.65, 22.21], [2.75, 17.26, 22.86], [0.0, 19.63, 23.92], [1.37, 17.89, 24.68], [4.12, 17.89, 24.68], [2.75, 14.56, 24.76], [0.0, 16.17, 25.48], [2.75, 18.47, 26.29], [4.11, 16.83, 27.19], [1.39, 16.82, 27.19], [5.49, 13.49, 27.26], [2.75, 15.19, 27.77], [5.49, 14.11, 54.51], [2.74, 16.62, 53.95], [2.75, 19.13, 51.57], [0.01, 16.62, 51.44], [5.49, 19.13, 51.9], [2.74, 16.62, 48.86], [5.49, 19.13, 48.27], [2.74, 16.62, 45.37], [5.49, 14.1, 44.77], [5.49, 16.62, 42.25], [2.74, 19.13, 42.25], [2.74, 16.62, 42.25], [5.49, 19.13, 39.73], [2.74, 16.62, 39.14], [5.49, 14.1, 36.24], [2.75, 16.62, 35.65], [2.74, 19.17, 33.2], [5.49, 16.66, 33.17], [5.49, 19.15, 33.59], [2.74, 16.41, 30.69], [0.0, 17.98, 29.14], [5.49, 9.08, 54.51], [2.74, 11.59, 53.95], [2.75, 14.1, 51.57], [0.01, 11.59, 51.44], [5.49, 14.11, 51.9], [2.74, 11.59, 48.86], [5.49, 14.1, 48.27], [2.74, 11.59, 45.37], [5.49, 9.08, 44.77], [5.49, 11.59, 42.25], [2.74, 14.1, 42.25], [2.74, 11.59, 42.25], [5.49, 14.1, 39.73], [2.74, 11.59, 39.14], [5.49, 9.08, 36.24], [2.75, 11.59, 35.65], [2.74, 14.05, 33.31], [0.0, 11.49, 33.18], [0.0, 14.08, 33.33], [2.75, 11.64, 30.72], [5.49, 13.82, 30.35], [5.49, 4.06, 54.51], [2.74, 6.57, 53.95], [2.75, 9.08, 51.57], [0.01, 6.57, 51.44], [5.49, 9.08, 51.9], [2.74, 6.57, 48.86], [5.49, 9.08, 48.27], [2.74, 6.57, 45.37], [5.49, 4.05, 44.77], [5.49, 6.57, 42.25], [2.74, 9.08, 42.25], [2.74, 6.57, 42.25], [5.49, 9.08, 39.73], [2.74, 6.57, 39.14], [5.49, 4.05, 36.24], [2.75, 6.57, 35.65], [2.75, 9.05, 33.21], [5.49, 6.58, 32.92], [5.49, 9.02, 33.61], [2.75, 6.79, 30.46], [0.0, 9.6, 29.43], [5.49, 19.13, 54.51], [2.74, 1.54, 53.95], [2.75, 4.05, 51.57], [0.01, 1.54, 51.44], [5.49, 4.05, 51.9], [2.74, 1.54, 48.86], [5.49, 4.05, 48.27], [2.74, 1.54, 45.37], [5.49, 19.13, 44.77], [5.49, 1.54, 42.25], [2.74, 4.05, 42.25], [2.74, 1.54, 42.25], [5.49, 4.05, 39.73], [2.74, 1.54, 39.14], [5.49, 19.13, 36.24], [2.75, 1.54, 35.65], [2.74, 4.13, 33.26], [5.49, 1.57, 32.99], [5.49, 4.08, 33.55], [2.74, 1.69, 30.68], [0.0, 4.17, 29.3]], "relaxed_positions_A": [[2.74, 0.8, 6.93], [4.05, 5.79, 7.27], [1.43, 5.79, 7.27], [5.49, 2.23, 7.29], [2.74, 4.15, 7.91], [5.49, 6.31, 8.86], [1.4, 4.52, 9.68], [4.09, 4.52, 9.67], [2.75, 1.18, 9.66], [0.0, 2.85, 10.36], [2.75, 5.12, 11.46], [4.12, 3.41, 12.19], [1.37, 3.41, 12.19], [5.49, 0.05, 12.19], [2.75, 1.69, 12.93], [5.49, 3.99, 13.96], [1.37, 2.28, 14.7], [4.12, 2.28, 14.7], [2.75, 5.63, 14.7], [5.49, 0.57, 15.43], [2.75, 2.87, 16.47], [4.12, 1.15, 17.2], [1.37, 1.15, 17.2], [5.49, 4.5, 17.2], [2.75, 6.14, 17.94], [5.49, 1.74, 18.97], [1.37, 0.03, 19.71], [4.12, 0.03, 19.71], [2.75, 3.38, 19.71], [5.49, 5.01, 20.44], [2.75, 0.61, 21.48], [4.12, 5.6, 22.21], [1.37, 5.6, 22.21], [5.49, 2.25, 22.21], [2.75, 3.89, 22.91], [0.0, 6.2, 23.96], [1.38, 4.46, 24.72], [4.11, 4.46, 24.72], [2.75, 1.1, 24.59], [0.0, 2.74, 25.52], [2.75, 4.89, 26.42], [4.09, 3.32, 27.24], [1.4, 3.32, 27.24], [0.0, 0.21, 27.16], [2.75, 1.57, 27.81], [2.74, 7.5, 6.93], [4.05, 12.49, 7.27], [1.43, 12.5, 7.27], [5.49, 8.93, 7.29], [2.74, 10.85, 7.91], [5.49, 13.01, 8.86], [1.4, 11.22, 9.68], [4.09, 11.22, 9.67], [2.75, 7.88, 9.66], [0.0, 9.56, 10.36], [2.75, 11.82, 11.46], [4.12, 10.11, 12.19], [1.37, 10.11, 12.19], [5.49, 6.76, 12.19], [2.75, 8.39, 12.93], [5.49, 10.69, 13.96], [1.37, 8.98, 14.7], [4.12, 8.98, 14.7], [2.75, 12.33, 14.7], [5.49, 7.27, 15.43], [2.75, 9.57, 16.47], [4.12, 7.85, 17.2], [1.37, 7.85, 17.2], [5.49, 11.2, 17.2], [2.75, 12.84, 17.94], [5.49, 8.44, 18.97], [1.37, 6.73, 19.71], [4.12, 6.73, 19.71], [2.75, 10.08, 19.71], [5.49, 11.72, 20.44], [2.75, 7.32, 21.48], [4.12, 12.3, 22.21], [1.37, 12.3, 22.21], [5.49, 8.95, 22.21], [2.75, 10.63, 23.01], [0.0, 12.88, 24.02], [1.38, 11.2, 24.82], [4.11, 11.2, 24.82], [2.75, 7.79, 24.58], [0.0, 9.49, 25.48], [2.75, 11.54, 26.73], [4.09, 9.86, 27.25], [1.4, 9.86, 27.25], [0.0, 6.74, 27.22], [2.75, 7.99, 27.56], [2.74, 14.21, 6.93], [4.05, 19.2, 7.27], [1.43, 19.2, 7.27], [5.49, 15.63, 7.29], [2.74, 17.55, 7.91], [5.49, 19.71, 8.86], [1.4, 17.92, 9.68], [4.09, 17.92, 9.67], [2.75, 14.59, 9.66], [0.0, 16.26, 10.36], [2.75, 18.52, 11.46], [4.12, 16.81, 12.19], [1.37, 16.81, 12.19], [5.49, 13.46, 12.19], [2.75, 15.09, 12.93], [5.49, 17.39, 13.96], [1.37, 15.68, 14.7], [4.12, 15.68, 14.7], [2.75, 19.03, 14.7], [5.49, 13.97, 15.43], [2.75, 16.27, 16.47], [4.12, 14.55, 17.2], [1.37, 14.55, 17.2], [5.49, 17.91, 17.2], [2.75, 19.54, 17.94], [5.49, 15.14, 18.97], [1.37, 13.43, 19.71], [4.12, 13.43, 19.71], [2.75, 16.78, 19.71], [5.49, 18.42, 20.44], [2.75, 14.02, 21.48], [4.12, 19.0, 22.21], [1.37, 19.0, 22.21], [5.49, 15.65, 22.21], [2.75, 17.27, 22.91], [0.0, 19.64, 23.91], [1.38, 17.91, 24.69], [4.11, 17.91, 24.69], [2.75, 14.58, 24.73], [0.0, 16.18, 25.51], [2.75, 18.49, 26.31], [4.11, 16.85, 27.19], [1.39, 16.85, 27.19], [5.49, 13.58, 27.27], [2.75, 15.2, 27.78], [5.49, 14.1, 54.5], [2.75, 16.61, 53.94], [2.75, 19.12, 51.56], [0.01, 16.61, 51.43], [5.49, 19.12, 51.89], [2.75, 16.61, 48.85], [5.49, 19.12, 48.26], [2.75, 16.61, 45.36], [5.49, 14.1, 44.76], [5.49, 16.61, 42.24], [2.75, 19.12, 42.24], [2.75, 16.61, 42.24], [5.49, 19.12, 39.72], [2.74, 16.61, 39.13], [5.49, 14.1, 36.23], [2.75, 16.61, 35.63], [2.74, 19.17, 33.17], [5.49, 16.65, 33.19], [5.49, 19.14, 33.57], [2.75, 16.4, 30.68], [0.0, 17.99, 29.13], [5.49, 9.07, 54.5], [2.75, 11.58, 53.94], [2.75, 14.1, 51.56], [0.01, 11.59, 51.43], [5.49, 14.1, 51.89], [2.75, 11.58, 48.85], [5.49, 14.1, 48.26], [2.75, 11.58, 45.36], [5.49, 9.07, 44.76], [5.49, 11.58, 42.24], [2.75, 14.1, 42.24], [2.75, 11.58, 42.24], [5.49, 14.1, 39.72], [2.74, 11.58, 39.13], [5.49, 9.07, 36.23], [2.75, 11.58, 35.63], [2.75, 14.04, 33.29], [-0.0, 11.48, 33.21], [-0.0, 14.07, 33.29], [2.75, 11.61, 30.63], [5.49, 13.83, 30.37], [5.49, 4.05, 54.5], [2.75, 6.56, 53.94], [2.75, 9.07, 51.56], [0.01, 6.56, 51.43], [5.49, 9.07, 51.89], [2.75, 6.56, 48.85], [5.49, 9.07, 48.26], [2.75, 6.56, 45.36], [5.49, 4.04, 44.76], [5.49, 6.56, 42.24], [2.75, 9.07, 42.24], [2.75, 6.56, 42.24], [5.49, 9.07, 39.72], [2.74, 6.56, 39.13], [5.49, 4.05, 36.23], [2.75, 6.56, 35.63], [2.75, 9.04, 33.19], [5.49, 6.56, 32.98], [5.49, 9.02, 33.59], [2.75, 6.7, 30.47], [-0.0, 9.48, 29.45], [5.49, 19.13, 54.5], [2.75, 1.53, 53.94], [2.75, 4.05, 51.56], [0.01, 1.53, 51.43], [5.49, 4.05, 51.89], [2.75, 1.53, 48.85], [5.49, 4.05, 48.26], [2.75, 1.53, 45.36], [5.49, 19.12, 44.76], [5.49, 1.53, 42.24], [2.75, 4.05, 42.24], [2.75, 1.53, 42.24], [5.49, 4.05, 39.72], [2.74, 1.53, 39.13], [5.49, 19.12, 36.23], [2.75, 1.53, 35.63], [2.75, 4.11, 33.27], [5.49, 1.57, 33.01], [5.49, 4.06, 33.56], [2.74, 1.76, 30.69], [0.0, 4.18, 29.33]], "largest_force_eV_per_A": 0.019}, "notes_on_the_results": {"warnings": ["The slab of Ba₄Sb₂O carries a field. The values are less sure for that.", "The joined cell has rearranged, moving an atom of Ba in Ba₄Sb₂O by 1.4 Å, and another search could end elsewhere.", "The crystals have begun to react or mix, and the values include that. These atoms have lost at least half of their shortest bonds to their own crystal, and are bonded to the other: 3 Ba of Ba₄Sb₂O (from O to O).", "The comparison with measurements had no search of the whole zone, and took every spin–orbit shift from r²SCAN, so it doesn't test how the edges of Bi₂O₂Se are found here."], "why_null": "Values of valence_offset_eV, conduction_offset_eV, interface_dipole_eV and alignment that aren't known to be sound are left out."}, "run_times": ["structure search with the learned potential PET-MAD and D3 (219 atoms): 498 s on 16 vCPUs (AMD EPYC).", "r²SCAN+rVV10 potentials and edges of a bulk crystal in our DFT code, 2 runs (5 to 7 atoms): 5 to 7 s each on 16 vCPUs (AMD EPYC).", "HSE06 band edges of a bulk crystal in our DFT code, 2 runs (5 to 7 atoms): 6 to 7 s each on 16 vCPUs (AMD EPYC).", "r²SCAN+rVV10 relaxation of a slab in our DFT code (219 atoms): 1,657 s on 60 vCPUs (Intel Xeon).", "r²SCAN+rVV10 single point of a slab in our DFT code (219 atoms): 329 s on 60 vCPUs (AMD EPYC).", "r²SCAN+rVV10 relaxation of a slab in our DFT code, 2 runs (84 to 135 atoms): 213 to 315 s each on 16 vCPUs (Intel Xeon).", "r²SCAN+rVV10 single point of a slab in our DFT code, 2 runs (84 to 135 atoms): 161 to 203 s each on 16 vCPUs (Intel Xeon).", "HSE06 band edges of Bi₂O₂Se, at listed points and over the zone, in our DFT code (5 atoms): 14 s on 16 vCPUs (AMD EPYC).", "HSE06 band edges of Bi₂O₂Se over the zone, without and with spin–orbit coupling, each started from r²SCAN, in our DFT code (5 atoms): 34 s on 16 vCPUs (Intel Xeon).", "HSE06 band edges of Ba₄Sb₂O, at listed points and over the zone, in our DFT code (7 atoms): 13 s on 16 vCPUs (Intel Xeon)."]}